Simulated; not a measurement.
{"material": "R-3c Ni₃C(01-12) on P4₁2₁2 TeO₂(101)", "family": "metals on semiconductors and insulators", "design": {"substrate": "TeO2", "film": "Ni3C", "fit": 1}, "method": "One abrupt interface between two stoichiometric slabs in vacuum, at 0 K, with the film strained to the substrate. Indices are on the axes of each space group's standard setting. Each crystal was relaxed beforehand in r²SCAN+rVV10 in VASP. The learned potential PET-MAD ranked its faces and endings, and with D3 chose the arrangement, and but for magnetic metals and some other magnets set the film's thinning and inner displacements and each slab's far face, which DFT holds as they are. r²SCAN+rVV10 in our DFT code (PAW, 480 eV, dipole correction) relaxed up to 6 Å on each side of the interface, and the same atoms of each slab alone, for up to three pairs of endings. The values are those of the pair with the highest work of separation less the cost of its two cuts, which is the potential's less what the bare slabs gain in DFT. Band edges are those of the unstrained bulk crystals in HSE06, plus any spin–orbit shift from r²SCAN in VASP, lined up by the atoms' potentials in each slab's middle, and followed to the interface along any field there.", "check_against_measurements": {"summary": "The barriers were compared with published measurements on 249 pairs, whatever face was measured and with a pair's two barriers related by its measured gap, and were 0.45 eV off for electrons and 0.53 for holes (root mean square), with the largest misses on wide gaps. Their differences between two substrates under one metal beat predicting none, though for electrons only narrowly without the gaps of over 5 eV, but those between two metals on one substrate didn't: they were 0.44 eV off against 0.38, though 70% of those measured at 0.2 eV or more had the right sign. The works were compared with those of 62 pairs, mostly from liquid drops on ceramics or glass and then raised by 28% (the median by which the solid metals' calculated surface energies exceed their liquids' measured surface tensions), and were 0.76 J/m² too high on average, most of all on nitrides, SiC and diamond, and their differences were worse than predicting none (1.04 against 0.54 J/m²). The dipole is unchecked. Where two metals' barriers were calculated to differ by 0.65 eV or more, the measured difference was typically a third of that, so a ranking of metals is the calculation's, and may not hold in real contacts. The 25 electron barriers that were calculated at 0.6 eV or less, with 1.5 eV or more for holes, were 0.5 eV too low on average. About a fifth of the library was added after this comparison: most of its magnets, ordered alloys and semimetals, every crystal of over 24 atoms, and those with Pr, Nd or a noble gas. Eleven electron barriers with those metals, seven of them Cr's, were then 0.77 eV off, or 0.43 without Cr on BN, which was 2.2 eV too low. Three more were stopped unfinished.", "properties": {"electron barrier": {"bar": "missed, with an error in a change of substrate of 0.63 eV, against a bar of 0.40 and 1.31 for predicting no change", "least_change_taken_as_resolved": "0.65 eV"}, "hole barrier": {"bar": "missed, with an error in a change of substrate of 0.80 eV, against a bar of 0.40 and 1.71 for predicting no change", "least_change_taken_as_resolved": "0.8 eV"}}, "failed": {"a barrier's change between two metals on one substrate": "an error of 0.44 eV, against a bar of 0.40 and 0.38 for predicting no change", "work of separation": "an error in a change of 1.04 J/m², against a bar of 0.45 and 0.54 for predicting no change"}}, "known_limit": "Against measurements of liquid metals on crystals with a gap, this method's works of separation did worse than predicting no change. They are those of ideal, clean faces, and can be many times the measured ones, above all on diamond, SiC and nitrides.", "warnings": ["Nothing tests how far the two crystals would react in time, or whether this interface could be grown. Other faces, endings or oxygen contents can give very different values."], "caution": "Some of these results are doubtful; see the notes after them.", "substrate": {"formula": "TeO2", "space_group": "P4_12_12", "lattice_lengths_A": [4.776, 4.776, 7.6], "face": "(101)", "cells_in_the_ending": 1, "outer_planes_before_relaxing": "TeO₂, TeO at 0.9 Å, O at 1.2 Å, TeO at 1.7 Å", "on_the_relaxed_bare_face": "each element's outermost atom lies at a depth of 0.0 Å for O and 0.1 Å for Te", "hse06_gap_eV": 4.13, "r2scan_rvv10_gap_without_spin_orbit_coupling_eV": 3.46, "spin_orbit_coupling_included": true, "bare_ionisation_energy_eV": 7.07, "bare_electron_affinity_eV": 2.95}, "film": {"formula": "Ni3C", "space_group": "R-3c", "lattice_lengths_A": [4.548, 4.548, 12.779], "face": "(01-12)", "cells_in_the_ending": 1, "outer_planes_before_relaxing": "Ni₂, Ni₂ at 1.1 Å, C₂ at 1.7 Å, Ni₂ at 2.3 Å", "on_the_relaxed_bare_face": "each element's outermost atom lies at a depth of 0.0 Å for Ni and 1.6 Å for C", "note": "The lattice lengths are the unstrained crystal's, and the bare levels the strained film's.", "bare_work_function_eV": 4.64}, "fit": "2 cells of Ni₃C(01-12) on 1 of TeO₂(101), with [01-1-1] along [010], in 42.9 Å² and 124 atoms; the film is strained by −1.3% and −4.6% in the plane and +2.7% along its normal", "values": {"electron_barrier_eV": 2.13, "hole_barrier_eV": 2.0, "work_of_separation_J_per_m2": 1.7, "shortest_distance_across_A": 1.86, "interface_dipole_eV": -0.43}, "standard_errors": {}, "definitions": {"electron_barrier_eV": "The substrate's conduction edge less the Fermi level.", "hole_barrier_eV": "The Fermi level less the substrate's valence edge.", "work_of_separation_J_per_m2": "The energy to part the interface into two relaxed slabs, with the film still strained.", "shortest_distance_across_A": "The shortest distance between an atom of the substrate and one of the film.", "interface_dipole_eV": "How far joining raises the film's levels against the substrate's, from where a common vacuum level puts them."}, "search": ["the learned potential PET-MAD, with D3's dispersion, relaxed 32 placings of 2 pairs of endings, and has a work of separation of 1.96 J/m² for this one", "TeO₂ ends, before relaxing and in one cell of its face, in TeO₂, TeO at 0.9 Å, O at 1.2 Å, TeO at 1.7 Å", "Ni₃C ends, before relaxing and in one cell of its face, in Ni₂, Ni₂ at 1.1 Å, C₂ at 1.7 Å, Ni₂ at 2.3 Å"], "other_endings": ["in the same DFT with Ni₃C ending in Ni₂, C₂ at 0.6 Å, Ni₂ at 1.2 Å, Ni₂ at 2.3 Å, which ranks 0.78 J/m² behind: electron barrier 1.75 eV, hole barrier 2.37 eV, dipole +0.13 eV and work of separation 0.92 J/m², with a bare work function of 4.83 eV for Ni₃C and Ni–O nearest across (its joined cell's furthest atom, of O, moved 0.55 Å)"], "bonding": "shortest distance across 1.86 Å (Ni–O, the film's atom first); contacts within 1.17 times their covalent radii and 0.7 Å of both atoms' shortest: Ni–O 14.0 per nm² at 1.86–2.01 Å, Ni–Te 11.7 per nm² at 2.52–2.69 Å", "structure": {"cell_A": [[4.776, 0.0, 0.0], [0.0, 8.976, 0.0], [0.0, 0.0, 46.08]], "symbols": "Te O O O Te O O Te O O O Te Te O O O Te O O Te O O O Te Te O O O Te O O Te O O O Te Te O O O Te O O Te O O O Te Te O O O Te O O Te O O O Te Ni Ni C C Ni Ni Ni Ni Ni Ni C C Ni Ni Ni Ni Ni Ni C C Ni Ni Ni Ni Ni Ni C C Ni Ni Ni Ni Ni Ni C C Ni Ni Ni Ni Ni Ni C C Ni Ni Ni Ni Ni Ni C C Ni Ni Ni Ni Ni Ni C C Ni Ni Ni Ni", "substrate_atoms": 60, "positions_from_the_learned_potential_A": [[4.73, 7.47, 6.8], [0.72, 5.41, 6.95], [3.87, 0.23, 6.7], [4.03, 2.97, 7.2], [2.68, 1.7, 7.53], [3.37, 6.71, 7.88], [1.03, 8.15, 8.29], [0.17, 4.39, 8.43], [1.56, 3.12, 8.68], [1.62, 5.57, 9.58], [3.11, 1.05, 9.27], [2.27, 7.32, 9.57], [4.69, 1.4, 10.72], [0.66, 7.74, 10.88], [4.13, 3.18, 10.93], [3.63, 5.8, 11.43], [2.5, 4.29, 11.74], [3.54, 0.51, 11.94], [1.16, 1.86, 12.36], [0.11, 7.05, 12.56], [1.23, 5.57, 12.85], [1.73, 8.14, 13.37], [3.04, 3.69, 13.44], [2.28, 0.96, 13.57], [4.67, 3.95, 14.77], [0.66, 1.22, 14.9], [4.12, 5.74, 14.97], [3.62, 8.32, 15.49], [2.5, 6.83, 15.78], [3.54, 3.05, 15.98], [1.16, 4.4, 16.4], [0.11, 0.62, 16.61], [1.23, 8.11, 16.89], [1.73, 1.71, 17.42], [3.04, 6.23, 17.48], [2.28, 3.5, 17.62], [4.67, 6.49, 18.81], [0.66, 3.76, 18.95], [4.12, 8.29, 19.01], [3.62, 1.88, 19.54], [2.5, 0.4, 19.82], [3.54, 5.59, 20.03], [1.16, 6.94, 20.45], [0.08, 3.21, 20.66], [1.2, 1.71, 21.0], [1.69, 4.28, 21.42], [3.07, 8.81, 21.53], [2.3, 6.05, 21.71], [0.06, 0.12, 22.79], [0.98, 6.21, 23.33], [4.03, 1.84, 23.12], [3.46, 4.61, 23.46], [2.28, 2.64, 23.78], [3.9, 8.08, 24.07], [1.47, 0.85, 24.14], [4.68, 5.39, 24.68], [0.69, 3.69, 25.05], [1.89, 5.88, 26.3], [2.88, 2.79, 25.61], [3.09, 8.72, 25.94], [3.76, 0.67, 39.38], [1.37, 8.78, 39.37], [4.54, 8.06, 39.02], [2.15, 5.88, 39.02], [0.62, 6.59, 38.38], [3.01, 7.35, 38.38], [2.37, 0.63, 37.23], [4.76, 8.83, 37.23], [1.78, 7.38, 36.16], [4.17, 6.56, 36.15], [2.6, 5.85, 35.54], [0.21, 8.09, 35.54], [3.42, 8.81, 34.91], [1.03, 0.64, 34.91], [0.43, 7.34, 33.83], [2.81, 6.6, 33.83], [4.58, 0.64, 32.73], [2.2, 8.81, 32.73], [0.63, 8.09, 32.12], [3.02, 5.84, 32.11], [1.44, 6.55, 31.51], [3.84, 7.38, 31.52], [3.22, 0.6, 30.42], [0.84, 8.86, 30.43], [2.6, 7.33, 29.38], [0.21, 6.57, 29.33], [3.45, 5.82, 28.7], [1.08, 8.11, 28.73], [4.22, 8.75, 28.2], [1.82, 0.71, 28.1], [1.19, 7.44, 27.01], [3.62, 6.46, 26.93], [3.76, 5.16, 39.38], [1.37, 4.29, 39.37], [4.54, 3.57, 39.02], [2.15, 1.4, 39.02], [0.62, 2.1, 38.38], [3.01, 2.86, 38.38], [2.37, 5.11, 37.23], [4.76, 4.34, 37.23], [1.78, 2.9, 36.16], [4.17, 2.07, 36.15], [2.6, 1.36, 35.54], [0.21, 3.6, 35.54], [3.42, 4.32, 34.91], [1.03, 5.13, 34.91], [0.43, 2.85, 33.83], [2.81, 2.11, 33.83], [4.58, 5.13, 32.73], [2.2, 4.32, 32.73], [0.63, 3.62, 32.09], [3.01, 1.37, 32.12], [1.45, 2.08, 31.5], [3.84, 2.89, 31.49], [3.22, 5.07, 30.4], [0.85, 4.35, 30.35], [2.58, 2.88, 29.29], [0.21, 2.1, 29.32], [3.43, 1.37, 28.71], [1.05, 3.56, 28.55], [4.21, 4.25, 28.1], [1.82, 5.16, 28.05], [1.32, 3.06, 26.79], [3.81, 1.92, 26.99]], "relaxed_positions_A": [[4.73, 7.47, 6.8], [0.72, 5.41, 6.95], [3.87, 0.23, 6.7], [4.03, 2.97, 7.2], [2.68, 1.7, 7.53], [3.37, 6.71, 7.88], [1.03, 8.15, 8.29], [0.17, 4.39, 8.43], [1.56, 3.12, 8.68], [1.62, 5.57, 9.58], [3.11, 1.05, 9.27], [2.27, 7.32, 9.57], [4.69, 1.4, 10.72], [0.66, 7.74, 10.88], [4.13, 3.18, 10.93], [3.63, 5.8, 11.43], [2.5, 4.29, 11.74], [3.54, 0.51, 11.94], [1.16, 1.86, 12.36], [0.11, 7.05, 12.56], [1.23, 5.57, 12.85], [1.73, 8.14, 13.37], [3.04, 3.69, 13.44], [2.28, 0.96, 13.57], [4.67, 3.95, 14.77], [0.66, 1.22, 14.9], [4.12, 5.74, 14.97], [3.62, 8.32, 15.49], [2.5, 6.83, 15.78], [3.54, 3.05, 15.98], [1.16, 4.4, 16.4], [0.11, 0.62, 16.61], [1.23, 8.11, 16.89], [1.73, 1.71, 17.42], [3.04, 6.23, 17.48], [2.28, 3.5, 17.62], [4.67, 6.49, 18.81], [0.66, 3.76, 18.95], [4.12, 8.29, 19.01], [3.62, 1.88, 19.54], [2.5, 0.4, 19.82], [3.54, 5.59, 20.03], [1.16, 6.94, 20.45], [0.08, 3.21, 20.65], [1.2, 1.71, 21.0], [1.68, 4.3, 21.39], [3.06, 8.81, 21.53], [2.31, 6.05, 21.68], [0.06, 0.14, 22.79], [0.99, 6.21, 23.32], [4.01, 1.85, 23.09], [3.49, 4.61, 23.44], [2.27, 2.65, 23.74], [3.94, 8.13, 24.12], [1.45, 0.89, 24.11], [4.7, 5.39, 24.65], [0.72, 3.71, 25.02], [1.92, 5.87, 26.3], [2.9, 2.76, 25.55], [3.02, 8.67, 25.98], [3.77, 0.66, 39.41], [1.38, 8.78, 39.41], [4.55, 8.05, 39.06], [2.16, 5.88, 39.06], [0.62, 6.58, 38.41], [3.01, 7.35, 38.41], [2.38, 0.62, 37.27], [4.77, 8.82, 37.27], [1.79, 7.38, 36.19], [4.18, 6.55, 36.19], [2.61, 5.84, 35.57], [0.22, 8.08, 35.57], [3.43, 8.8, 34.95], [1.04, 0.64, 34.95], [0.43, 7.34, 33.86], [2.81, 6.6, 33.86], [4.59, 0.64, 32.77], [2.21, 8.8, 32.76], [0.64, 8.08, 32.15], [3.03, 5.83, 32.14], [1.45, 6.55, 31.53], [3.85, 7.36, 31.54], [3.21, 0.59, 30.44], [0.83, 8.86, 30.46], [2.6, 7.31, 29.38], [0.2, 6.56, 29.37], [3.45, 5.79, 28.73], [1.06, 8.09, 28.76], [4.23, 8.77, 28.2], [1.82, 0.7, 28.16], [1.15, 7.37, 27.09], [3.63, 6.43, 26.97], [3.77, 5.15, 39.41], [1.38, 4.29, 39.41], [4.55, 3.56, 39.06], [2.16, 1.39, 39.06], [0.62, 2.09, 38.41], [3.01, 2.86, 38.41], [2.38, 5.11, 37.27], [4.77, 4.33, 37.27], [1.79, 2.89, 36.19], [4.18, 2.06, 36.19], [2.61, 1.36, 35.57], [0.22, 3.6, 35.57], [3.43, 4.31, 34.95], [1.04, 5.13, 34.95], [0.43, 2.85, 33.86], [2.81, 2.11, 33.86], [4.59, 5.12, 32.77], [2.21, 4.32, 32.76], [0.64, 3.62, 32.11], [3.02, 1.35, 32.14], [1.46, 2.08, 31.54], [3.85, 2.88, 31.52], [3.2, 5.04, 30.43], [0.85, 4.33, 30.37], [2.56, 2.86, 29.32], [0.2, 2.11, 29.38], [3.44, 1.37, 28.74], [1.04, 3.52, 28.54], [4.21, 4.22, 28.12], [1.83, 5.12, 28.06], [1.33, 3.04, 26.77], [3.71, 1.92, 27.0]], "largest_force_eV_per_A": 0.031}, "notes_on_the_results": {"warnings": ["The joined cell has rearranged, moving an atom of O in TeO₂ by 1.2 Å, and another search could end elsewhere.", "The crystals have begun to react or mix, and the values include that. These atoms have lost at least half of their shortest bonds to their own crystal, and are bonded to the other: 1 O of TeO₂ (from Te to Ni) and 1 Te of TeO₂ (from O to Ni)."]}, "run_times": ["structure search with the learned potential PET-MAD and D3 (124 atoms): 369 s on 16 vCPUs (AMD EPYC).", "r²SCAN+rVV10 potentials and edges of a bulk crystal in our DFT code (12 atoms): 5 s on 16 vCPUs (AMD EPYC).", "HSE06 band edges of a bulk crystal in our DFT code (12 atoms): 10 s on 16 vCPUs (AMD EPYC).", "r²SCAN+rVV10 relaxation of a slab in our DFT code, 5 runs (60 to 124 atoms): 35 to 647 s each on 16 vCPUs (AMD EPYC, Intel Xeon).", "r²SCAN+rVV10 single point of a slab in our DFT code, 5 runs (60 to 124 atoms): 111 to 790 s each on 16 vCPUs (Intel Xeon)."]}